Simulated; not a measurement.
{"series": "Diffusion of P in place of Ti, with one Ti vacancy, along grain boundaries of TiSi2 (C54)", "what_changes": "the boundary", "about": "These values are gathered from the members' own records, and the series may have further members that aren't given here. A pair of members is compared in the methods that have both. The methods disagree on it if two put it in opposite orders, each by more than any stated margin, and it's otherwise too close to tell if one is within that margin. Signs are counted likewise. A percentage is null where the mean size is within the margin. Agreement between methods doesn't show that they're right.", "quantities": [{"quantity": "migration barrier in the easiest direction, in eV", "methods_and_checks": ["r²SCAN forms and saddles in the DFT code, from a learned potential's search, with the other methods as single points on those structures, scaled to their own lattices. They're at 0 K, with one defect in a small periodic cell. Each migration barrier counts from the lowest state in its own cell, so a boundary that binds the mover can have a higher one than the crystal and still carry more. A migration barrier leaves out the cost of forming the defect. Antisites weren't sought beside a guest, while one of the host's own defects stands for any small group that was found with that atom less or more. Too few measurements could be compared to pass or fail our migration barriers in conducting compounds. The mean error of r²SCAN was 1.56 eV for 3 loosely measured activation energies of guests in films of TiN (205% of their size, with all of ours too high). Such measurements disagree widely, and a film may have open gaps between its grains."], "members": [{"member": "(011) twin boundary", "note": "In the perfect crystal its lowest form is P on Si, Si on Ti and an empty site of Ti, which in r²SCAN is 0.20 eV under the lowest listed one with no antisite. For P in place of Ti, with one Ti vacancy, at the boundary: its route along [01-1] passes a form with an atom on another element's site, and such routes weren't sought systematically.", "r²SCAN": 3.13, "PBEsol": 2.9, "RPBE": 2.84}, {"member": "(101) twin boundary", "note": "At the boundary its lowest form is P on Si, Si on Ti and an empty site of Ti, which in r²SCAN is 0.36 eV under the lowest listed one with no antisite. In the perfect crystal its lowest form is P on Si, Si on Ti and an empty site of Ti, which in r²SCAN is 0.20 eV under the lowest listed one with no antisite. For P in place of Ti, with one Ti vacancy, at the boundary: its lowest form has an atom on another element's site, and might come apart. Such forms weren't sought systematically, so other cells may have one that was missed. In r²SCAN, at the relaxations' settings, it lies 0.25 eV under the lowest relaxed form with none, from which its barriers would be that much lower. The relaxed hops of its routes don't pass that form, so its barriers assume equilibrium between the forms, and leaving it may take more. For P in place of Ti, with one Ti vacancy, at the boundary: its route along [-101] passes a form with an atom on another element's site, and such routes weren't sought systematically. At the boundary a lone Ti vacancy's lowest route passes through antisites in r²SCAN. Those weren't sought systematically beside the guest, so the guest's barrier may be too high, and its values don't compare with that vacancy's.", "r²SCAN": 2.53, "PBEsol": 2.75, "RPBE": 2.33}, {"member": "(131) twin boundary", "note": "At the boundary its lowest form is P on Si and an empty site of Ti, which in r²SCAN is 0.68 eV under the lowest listed one with no antisite. In the perfect crystal its lowest form is P on Si, Si on Ti and an empty site of Ti, which in r²SCAN is 0.20 eV under the lowest listed one with no antisite. For P in place of Ti, with one Ti vacancy, at the boundary: at its highest point along [10-1] the two sides have sheared by 0.7 Å, which one defect couldn't do to a wide boundary, so that barrier may depend on the cell's width. For P in place of Ti, with one Ti vacancy, at the boundary: its lowest form has an atom on another element's site, and might come apart. Such forms weren't sought systematically, so other cells may have one that was missed. In r²SCAN, at the relaxations' settings, it lies 0.40 eV under the lowest relaxed form with none, from which its barriers would be that much lower. The relaxed hops of its routes don't pass that form, so its barriers assume equilibrium between the forms, and leaving it may take more. For P in place of Ti, with one Ti vacancy, at the boundary: its route along [10-1] passes a form with an atom on another element's site, and such routes weren't sought systematically. At the boundary a lone Ti vacancy's lowest route passes through antisites in r²SCAN. Those weren't sought systematically beside the guest, so the guest's barrier may be too high, and its values don't compare with that vacancy's.", "r²SCAN": 3.7, "PBEsol": 3.56, "RPBE": 3.38}, {"member": "(113) twin boundary", "note": "In the perfect crystal its lowest form is P on Si, Si on Ti and an empty site of Ti, which in r²SCAN is 0.20 eV under the lowest listed one with no antisite. For P in place of Ti, with one Ti vacancy, at the boundary: in this narrow cell it can travel through its periodic image, by a closed row of displaced atoms or by leaving a part of itself behind, which is no lone defect's route. Such forms, and the hops whose proposed paths do so, were set aside. At the boundary a lone Ti vacancy's lowest route passes through antisites in r²SCAN. Those weren't sought systematically beside the guest, so the guest's barrier may be too high, and its values don't compare with that vacancy's.", "r²SCAN": 3.62, "PBEsol": 4.22, "RPBE": 3.6}], "agreement": {"margin": 0.05, "all methods": {"on_each_member's_sign": {"agree": 4, "disagree": 0}, "on_each_pair's_order": {"agree": 5, "disagree": 1}}, "PBEsol against r²SCAN": {"on_each_member's_sign": {"agree": 4, "disagree": 0}, "on_each_pair's_order": {"agree": 5, "disagree": 1}, "mean_difference": 0.112, "mean_absolute_difference_as_percent_of_the_mean_size": 9.2, "mean_absolute_difference_in_changes_between_members_as_percent_of_their_mean_size": 71.2}, "RPBE against r²SCAN": {"on_each_member's_sign": {"agree": 4, "disagree": 0}, "on_each_pair's_order": {"agree": 5, "disagree": 1}, "mean_difference": -0.208, "mean_absolute_difference_as_percent_of_the_mean_size": 6.4, "mean_absolute_difference_in_changes_between_members_as_percent_of_their_mean_size": 24.8}}}, {"quantity": "segregation energy of the lowest state, in eV (negative where it's bound)", "methods_and_checks": ["r²SCAN forms and saddles in the DFT code, from a learned potential's search, with the other methods as single points on those structures, scaled to their own lattices. They're at 0 K, with one defect in a small periodic cell. Each migration barrier counts from the lowest state in its own cell, so a boundary that binds the mover can have a higher one than the crystal and still carry more. A migration barrier leaves out the cost of forming the defect. Antisites weren't sought beside a guest, while one of the host's own defects stands for any small group that was found with that atom less or more. Too few measurements could be compared to pass or fail our migration barriers in conducting compounds. The mean error of r²SCAN was 1.56 eV for 3 loosely measured activation energies of guests in films of TiN (205% of their size, with all of ours too high). Such measurements disagree widely, and a film may have open gaps between its grains. "], "members": [{"member": "(011) twin boundary", "note": "In the perfect crystal its lowest form is P on Si, Si on Ti and an empty site of Ti, which in r²SCAN is 0.20 eV under the lowest listed one with no antisite. For P in place of Ti, with one Ti vacancy, at the boundary: its route along [01-1] passes a form with an atom on another element's site, and such routes weren't sought systematically. For P in place of Ti, with one Ti vacancy, in the perfect crystal: its lowest form has an atom on another element's site, and might come apart. Such forms weren't sought systematically, so other cells may have one that was missed. In r²SCAN, at the relaxations' settings, it lies 0.18 eV under the lowest relaxed form with none, from which its barriers would be that much lower. For P in place of Ti, with one Ti vacancy, in the perfect crystal: its route in any direction passes a form with an atom on another element's site, and such routes weren't sought systematically.", "r²SCAN": -1.57, "PBEsol": -0.97, "RPBE": -1.3}, {"member": "(101) twin boundary", "note": "At the boundary its lowest form is P on Si, Si on Ti and an empty site of Ti, which in r²SCAN is 0.36 eV under the lowest listed one with no antisite. In the perfect crystal its lowest form is P on Si, Si on Ti and an empty site of Ti, which in r²SCAN is 0.20 eV under the lowest listed one with no antisite. For P in place of Ti, with one Ti vacancy, at the boundary: its lowest form has an atom on another element's site, and might come apart. Such forms weren't sought systematically, so other cells may have one that was missed. In r²SCAN, at the relaxations' settings, it lies 0.25 eV under the lowest relaxed form with none, from which its barriers would be that much lower. The relaxed hops of its routes don't pass that form, so its barriers assume equilibrium between the forms, and leaving it may take more. For P in place of Ti, with one Ti vacancy, at the boundary: its route along [-101] passes a form with an atom on another element's site, and such routes weren't sought systematically. For P in place of Ti, with one Ti vacancy, in the perfect crystal: its lowest form has an atom on another element's site, and might come apart. Such forms weren't sought systematically, so other cells may have one that was missed. In r²SCAN, at the relaxations' settings, it lies 0.18 eV under the lowest relaxed form with none, from which its barriers would be that much lower. For P in place of Ti, with one Ti vacancy, in the perfect crystal: its route in any direction passes a form with an atom on another element's site, and such routes weren't sought systematically. At the boundary a lone Ti vacancy's lowest route passes through antisites in r²SCAN. Those weren't sought systematically beside the guest, so the guest's barrier may be too high, and its values don't compare with that vacancy's.", "r²SCAN": -1.12, "PBEsol": -1.09, "RPBE": -1.01}, {"member": "(131) twin boundary", "note": "At the boundary its lowest form is P on Si and an empty site of Ti, which in r²SCAN is 0.68 eV under the lowest listed one with no antisite. In the perfect crystal its lowest form is P on Si, Si on Ti and an empty site of Ti, which in r²SCAN is 0.20 eV under the lowest listed one with no antisite. For P in place of Ti, with one Ti vacancy, at the boundary: at its highest point along [10-1] the two sides have sheared by 0.7 Å, which one defect couldn't do to a wide boundary, so that barrier may depend on the cell's width. For P in place of Ti, with one Ti vacancy, at the boundary: its lowest form has an atom on another element's site, and might come apart. Such forms weren't sought systematically, so other cells may have one that was missed. In r²SCAN, at the relaxations' settings, it lies 0.40 eV under the lowest relaxed form with none, from which its barriers would be that much lower. The relaxed hops of its routes don't pass that form, so its barriers assume equilibrium between the forms, and leaving it may take more. For P in place of Ti, with one Ti vacancy, at the boundary: its route along [10-1] passes a form with an atom on another element's site, and such routes weren't sought systematically. For P in place of Ti, with one Ti vacancy, in the perfect crystal: its lowest form has an atom on another element's site, and might come apart. Such forms weren't sought systematically, so other cells may have one that was missed. In r²SCAN, at the relaxations' settings, it lies 0.18 eV under the lowest relaxed form with none, from which its barriers would be that much lower. For P in place of Ti, with one Ti vacancy, in the perfect crystal: its route in any direction passes a form with an atom on another element's site, and such routes weren't sought systematically. At the boundary a lone Ti vacancy's lowest route passes through antisites in r²SCAN. Those weren't sought systematically beside the guest, so the guest's barrier may be too high, and its values don't compare with that vacancy's.", "r²SCAN": -2.38, "PBEsol": -2.23, "RPBE": -2.19}, {"member": "(113) twin boundary", "note": "In the perfect crystal its lowest form is P on Si, Si on Ti and an empty site of Ti, which in r²SCAN is 0.20 eV under the lowest listed one with no antisite. For P in place of Ti, with one Ti vacancy, at the boundary: in this narrow cell it can travel through its periodic image, by a closed row of displaced atoms or by leaving a part of itself behind, which is no lone defect's route. Such forms, and the hops whose proposed paths do so, were set aside. For P in place of Ti, with one Ti vacancy, in the perfect crystal: its lowest form has an atom on another element's site, and might come apart. Such forms weren't sought systematically, so other cells may have one that was missed. In r²SCAN, at the relaxations' settings, it lies 0.18 eV under the lowest relaxed form with none, from which its barriers would be that much lower. For P in place of Ti, with one Ti vacancy, in the perfect crystal: its route in any direction passes a form with an atom on another element's site, and such routes weren't sought systematically. At the boundary a lone Ti vacancy's lowest route passes through antisites in r²SCAN. Those weren't sought systematically beside the guest, so the guest's barrier may be too high, and its values don't compare with that vacancy's.", "r²SCAN": -4.57, "PBEsol": -4.34, "RPBE": -4.09}], "agreement": {"margin": 0.05, "all methods": {"on_each_member's_sign": {"agree": 4, "disagree": 0}, "on_each_pair's_order": {"agree": 5, "disagree": 1}}, "PBEsol against r²SCAN": {"on_each_member's_sign": {"agree": 4, "disagree": 0}, "on_each_pair's_order": {"agree": 5, "disagree": 1}, "mean_difference": 0.253, "mean_absolute_difference_as_percent_of_the_mean_size": 10.5, "mean_absolute_difference_in_changes_between_members_as_percent_of_their_mean_size": 16.0}, "RPBE against r²SCAN": {"on_each_member's_sign": {"agree": 4, "disagree": 0}, "on_each_pair's_order": {"agree": 6, "disagree": 0}, "mean_difference": 0.263, "mean_absolute_difference_as_percent_of_the_mean_size": 10.9, "mean_absolute_difference_in_changes_between_members_as_percent_of_their_mean_size": 10.7}}}, {"quantity": "migration barrier in the easiest direction less the perfect crystal's, in eV", "methods_and_checks": ["r²SCAN forms and saddles in the DFT code, from a learned potential's search, with the other methods as single points on those structures, scaled to their own lattices. They're at 0 K, with one defect in a small periodic cell. Each migration barrier counts from the lowest state in its own cell, so a boundary that binds the mover can have a higher one than the crystal and still carry more. A migration barrier leaves out the cost of forming the defect. Antisites weren't sought beside a guest, while one of the host's own defects stands for any small group that was found with that atom less or more. Too few measurements could be compared to pass or fail our migration barriers in conducting compounds. The mean error of r²SCAN was 1.56 eV for 3 loosely measured activation energies of guests in films of TiN (205% of their size, with all of ours too high). Such measurements disagree widely, and a film may have open gaps between its grains."], "members": [{"member": "(011) twin boundary", "note": "In the perfect crystal its lowest form is P on Si, Si on Ti and an empty site of Ti, which in r²SCAN is 0.20 eV under the lowest listed one with no antisite. For P in place of Ti, with one Ti vacancy, at the boundary: its route along [01-1] passes a form with an atom on another element's site, and such routes weren't sought systematically. For P in place of Ti, with one Ti vacancy, in the perfect crystal: its lowest form has an atom on another element's site, and might come apart. Such forms weren't sought systematically, so other cells may have one that was missed. In r²SCAN, at the relaxations' settings, it lies 0.18 eV under the lowest relaxed form with none, from which its barriers would be that much lower. For P in place of Ti, with one Ti vacancy, in the perfect crystal: its route in any direction passes a form with an atom on another element's site, and such routes weren't sought systematically.", "r²SCAN": 0.75, "PBEsol": 0.25, "RPBE": 0.57}, {"member": "(101) twin boundary", "note": "At the boundary its lowest form is P on Si, Si on Ti and an empty site of Ti, which in r²SCAN is 0.36 eV under the lowest listed one with no antisite. In the perfect crystal its lowest form is P on Si, Si on Ti and an empty site of Ti, which in r²SCAN is 0.20 eV under the lowest listed one with no antisite. For P in place of Ti, with one Ti vacancy, at the boundary: its lowest form has an atom on another element's site, and might come apart. Such forms weren't sought systematically, so other cells may have one that was missed. In r²SCAN, at the relaxations' settings, it lies 0.25 eV under the lowest relaxed form with none, from which its barriers would be that much lower. The relaxed hops of its routes don't pass that form, so its barriers assume equilibrium between the forms, and leaving it may take more. For P in place of Ti, with one Ti vacancy, at the boundary: its route along [-101] passes a form with an atom on another element's site, and such routes weren't sought systematically. For P in place of Ti, with one Ti vacancy, in the perfect crystal: its lowest form has an atom on another element's site, and might come apart. Such forms weren't sought systematically, so other cells may have one that was missed. In r²SCAN, at the relaxations' settings, it lies 0.18 eV under the lowest relaxed form with none, from which its barriers would be that much lower. For P in place of Ti, with one Ti vacancy, in the perfect crystal: its route in any direction passes a form with an atom on another element's site, and such routes weren't sought systematically. At the boundary a lone Ti vacancy's lowest route passes through antisites in r²SCAN. Those weren't sought systematically beside the guest, so the guest's barrier may be too high, and its values don't compare with that vacancy's.", "r²SCAN": 0.15, "PBEsol": 0.09, "RPBE": 0.06}, {"member": "(131) twin boundary", "note": "At the boundary its lowest form is P on Si and an empty site of Ti, which in r²SCAN is 0.68 eV under the lowest listed one with no antisite. In the perfect crystal its lowest form is P on Si, Si on Ti and an empty site of Ti, which in r²SCAN is 0.20 eV under the lowest listed one with no antisite. For P in place of Ti, with one Ti vacancy, at the boundary: at its highest point along [10-1] the two sides have sheared by 0.7 Å, which one defect couldn't do to a wide boundary, so that barrier may depend on the cell's width. For P in place of Ti, with one Ti vacancy, at the boundary: its lowest form has an atom on another element's site, and might come apart. Such forms weren't sought systematically, so other cells may have one that was missed. In r²SCAN, at the relaxations' settings, it lies 0.40 eV under the lowest relaxed form with none, from which its barriers would be that much lower. The relaxed hops of its routes don't pass that form, so its barriers assume equilibrium between the forms, and leaving it may take more. For P in place of Ti, with one Ti vacancy, at the boundary: its route along [10-1] passes a form with an atom on another element's site, and such routes weren't sought systematically. For P in place of Ti, with one Ti vacancy, in the perfect crystal: its lowest form has an atom on another element's site, and might come apart. Such forms weren't sought systematically, so other cells may have one that was missed. In r²SCAN, at the relaxations' settings, it lies 0.18 eV under the lowest relaxed form with none, from which its barriers would be that much lower. For P in place of Ti, with one Ti vacancy, in the perfect crystal: its route in any direction passes a form with an atom on another element's site, and such routes weren't sought systematically. At the boundary a lone Ti vacancy's lowest route passes through antisites in r²SCAN. Those weren't sought systematically beside the guest, so the guest's barrier may be too high, and its values don't compare with that vacancy's.", "r²SCAN": 1.32, "PBEsol": 0.9, "RPBE": 1.11}, {"member": "(113) twin boundary", "note": "In the perfect crystal its lowest form is P on Si, Si on Ti and an empty site of Ti, which in r²SCAN is 0.20 eV under the lowest listed one with no antisite. For P in place of Ti, with one Ti vacancy, at the boundary: in this narrow cell it can travel through its periodic image, by a closed row of displaced atoms or by leaving a part of itself behind, which is no lone defect's route. Such forms, and the hops whose proposed paths do so, were set aside. For P in place of Ti, with one Ti vacancy, in the perfect crystal: its lowest form has an atom on another element's site, and might come apart. Such forms weren't sought systematically, so other cells may have one that was missed. In r²SCAN, at the relaxations' settings, it lies 0.18 eV under the lowest relaxed form with none, from which its barriers would be that much lower. For P in place of Ti, with one Ti vacancy, in the perfect crystal: its route in any direction passes a form with an atom on another element's site, and such routes weren't sought systematically. At the boundary a lone Ti vacancy's lowest route passes through antisites in r²SCAN. Those weren't sought systematically beside the guest, so the guest's barrier may be too high, and its values don't compare with that vacancy's.", "r²SCAN": 1.24, "PBEsol": 1.56, "RPBE": 1.33}], "agreement": {"margin": 0.05, "all methods": {"on_each_member's_sign": {"agree": 4, "disagree": 0}, "on_each_pair's_order": {"agree": 5, "disagree": 1}}, "PBEsol against r²SCAN": {"on_each_member's_sign": {"agree": 4, "disagree": 0}, "on_each_pair's_order": {"agree": 5, "disagree": 1}, "mean_difference": -0.165, "mean_absolute_difference_as_percent_of_the_mean_size": 37.6, "mean_absolute_difference_in_changes_between_members_as_percent_of_their_mean_size": 70.5}, "RPBE against r²SCAN": {"on_each_member's_sign": {"agree": 4, "disagree": 0}, "on_each_pair's_order": {"agree": 5, "disagree": 1}, "mean_difference": -0.0975, "mean_absolute_difference_as_percent_of_the_mean_size": 16.5, "mean_absolute_difference_in_changes_between_members_as_percent_of_their_mean_size": 24.8}}}, {"quantity": "activation energy of that mover's dilute flux in the easiest direction less the perfect crystal's, in eV (with the segregation energy counted)", "methods_and_checks": ["r²SCAN forms and saddles in the DFT code, from a learned potential's search, with the other methods as single points on those structures, scaled to their own lattices. They're at 0 K, with one defect in a small periodic cell. Each migration barrier counts from the lowest state in its own cell, so a boundary that binds the mover can have a higher one than the crystal and still carry more. A migration barrier leaves out the cost of forming the defect. Antisites weren't sought beside a guest, while one of the host's own defects stands for any small group that was found with that atom less or more. Too few measurements could be compared to pass or fail our migration barriers in conducting compounds. The mean error of r²SCAN was 1.56 eV for 3 loosely measured activation energies of guests in films of TiN (205% of their size, with all of ours too high). Such measurements disagree widely, and a film may have open gaps between its grains. "], "members": [{"member": "(011) twin boundary", "note": "In the perfect crystal its lowest form is P on Si, Si on Ti and an empty site of Ti, which in r²SCAN is 0.20 eV under the lowest listed one with no antisite. For P in place of Ti, with one Ti vacancy, at the boundary: its route along [01-1] passes a form with an atom on another element's site, and such routes weren't sought systematically. For P in place of Ti, with one Ti vacancy, in the perfect crystal: its lowest form has an atom on another element's site, and might come apart. Such forms weren't sought systematically, so other cells may have one that was missed. In r²SCAN, at the relaxations' settings, it lies 0.18 eV under the lowest relaxed form with none, from which its barriers would be that much lower. For P in place of Ti, with one Ti vacancy, in the perfect crystal: its route in any direction passes a form with an atom on another element's site, and such routes weren't sought systematically.", "r²SCAN": -0.82, "PBEsol": -0.72, "RPBE": -0.72}, {"member": "(101) twin boundary", "note": "At the boundary its lowest form is P on Si, Si on Ti and an empty site of Ti, which in r²SCAN is 0.36 eV under the lowest listed one with no antisite. In the perfect crystal its lowest form is P on Si, Si on Ti and an empty site of Ti, which in r²SCAN is 0.20 eV under the lowest listed one with no antisite. For P in place of Ti, with one Ti vacancy, at the boundary: its lowest form has an atom on another element's site, and might come apart. Such forms weren't sought systematically, so other cells may have one that was missed. In r²SCAN, at the relaxations' settings, it lies 0.25 eV under the lowest relaxed form with none, from which its barriers would be that much lower. The relaxed hops of its routes don't pass that form, so its barriers assume equilibrium between the forms, and leaving it may take more. For P in place of Ti, with one Ti vacancy, at the boundary: its route along [-101] passes a form with an atom on another element's site, and such routes weren't sought systematically. For P in place of Ti, with one Ti vacancy, in the perfect crystal: its lowest form has an atom on another element's site, and might come apart. Such forms weren't sought systematically, so other cells may have one that was missed. In r²SCAN, at the relaxations' settings, it lies 0.18 eV under the lowest relaxed form with none, from which its barriers would be that much lower. For P in place of Ti, with one Ti vacancy, in the perfect crystal: its route in any direction passes a form with an atom on another element's site, and such routes weren't sought systematically. At the boundary a lone Ti vacancy's lowest route passes through antisites in r²SCAN. Those weren't sought systematically beside the guest, so the guest's barrier may be too high, and its values don't compare with that vacancy's.", "r²SCAN": -0.97, "PBEsol": -0.99, "RPBE": -0.95}, {"member": "(131) twin boundary", "note": "At the boundary its lowest form is P on Si and an empty site of Ti, which in r²SCAN is 0.68 eV under the lowest listed one with no antisite. In the perfect crystal its lowest form is P on Si, Si on Ti and an empty site of Ti, which in r²SCAN is 0.20 eV under the lowest listed one with no antisite. For P in place of Ti, with one Ti vacancy, at the boundary: at its highest point along [10-1] the two sides have sheared by 0.7 Å, which one defect couldn't do to a wide boundary, so that barrier may depend on the cell's width. For P in place of Ti, with one Ti vacancy, at the boundary: its lowest form has an atom on another element's site, and might come apart. Such forms weren't sought systematically, so other cells may have one that was missed. In r²SCAN, at the relaxations' settings, it lies 0.40 eV under the lowest relaxed form with none, from which its barriers would be that much lower. The relaxed hops of its routes don't pass that form, so its barriers assume equilibrium between the forms, and leaving it may take more. For P in place of Ti, with one Ti vacancy, at the boundary: its route along [10-1] passes a form with an atom on another element's site, and such routes weren't sought systematically. For P in place of Ti, with one Ti vacancy, in the perfect crystal: its lowest form has an atom on another element's site, and might come apart. Such forms weren't sought systematically, so other cells may have one that was missed. In r²SCAN, at the relaxations' settings, it lies 0.18 eV under the lowest relaxed form with none, from which its barriers would be that much lower. For P in place of Ti, with one Ti vacancy, in the perfect crystal: its route in any direction passes a form with an atom on another element's site, and such routes weren't sought systematically. At the boundary a lone Ti vacancy's lowest route passes through antisites in r²SCAN. Those weren't sought systematically beside the guest, so the guest's barrier may be too high, and its values don't compare with that vacancy's.", "r²SCAN": -1.07, "PBEsol": -1.33, "RPBE": -1.09}, {"member": "(113) twin boundary", "note": "In the perfect crystal its lowest form is P on Si, Si on Ti and an empty site of Ti, which in r²SCAN is 0.20 eV under the lowest listed one with no antisite. For P in place of Ti, with one Ti vacancy, at the boundary: in this narrow cell it can travel through its periodic image, by a closed row of displaced atoms or by leaving a part of itself behind, which is no lone defect's route. Such forms, and the hops whose proposed paths do so, were set aside. For P in place of Ti, with one Ti vacancy, in the perfect crystal: its lowest form has an atom on another element's site, and might come apart. Such forms weren't sought systematically, so other cells may have one that was missed. In r²SCAN, at the relaxations' settings, it lies 0.18 eV under the lowest relaxed form with none, from which its barriers would be that much lower. For P in place of Ti, with one Ti vacancy, in the perfect crystal: its route in any direction passes a form with an atom on another element's site, and such routes weren't sought systematically. At the boundary a lone Ti vacancy's lowest route passes through antisites in r²SCAN. Those weren't sought systematically beside the guest, so the guest's barrier may be too high, and its values don't compare with that vacancy's.", "r²SCAN": -3.33, "PBEsol": -2.78, "RPBE": -2.76}], "agreement": {"margin": 0.05, "all methods": {"on_each_member's_sign": {"agree": 4, "disagree": 0}, "on_each_pair's_order": {"agree": 6, "disagree": 0}}, "PBEsol against r²SCAN": {"on_each_member's_sign": {"agree": 4, "disagree": 0}, "on_each_pair's_order": {"agree": 6, "disagree": 0}, "mean_difference": 0.0925, "mean_absolute_difference_as_percent_of_the_mean_size": 15.0, "mean_absolute_difference_in_changes_between_members_as_percent_of_their_mean_size": 33.4}, "RPBE against r²SCAN": {"on_each_member's_sign": {"agree": 4, "disagree": 0}, "on_each_pair's_order": {"agree": 6, "disagree": 0}, "mean_difference": 0.168, "mean_absolute_difference_as_percent_of_the_mean_size": 11.5, "mean_absolute_difference_in_changes_between_members_as_percent_of_their_mean_size": 24.2}}}]}